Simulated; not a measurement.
{"series": "Adsorption of Si(OEt)4 on wurtzite ZnO(10-10)", "what_changes": "how the surface is ended", "about": "These values are gathered from the members' own records, and the series may have further members that aren't given here. A pair of members is compared in the methods that have both. The methods disagree on it if two put it in opposite orders, each by more than any stated margin, and it's otherwise too close to tell if one is within that margin. Signs are counted likewise. A percentage is null where the mean size is within the margin. Agreement between methods doesn't show that they're right.", "quantities": [{"quantity": "adsorption energy, in eV", "methods_and_checks": ["Plane-wave PAW DFT, with one adsorbate in a periodic slab's cell. A learned potential proposed the poses, r²SCAN+rVV10 relaxed the best, and the other functionals took its lowest structure, which they relaxed again on metals and left as it was elsewhere, so another form may be lower in them. Each value is for the lowest structure found in which the adsorbate stays whole, counted from the clean slab and the free adsorbate, and is negative for binding. A member that reacted in every start, or in effect in its lowest structure, is missing. Reactions weren't searched for and no barrier was calculated, so a member with no remark on a lower product may be only metastable too. Members can also differ in their cell, as each one's coverage shows, and unlike surfaces in their slab's thickness and in how fully they're ended."], "members": [{"member": "bare wurtzite ZnO(10-10)", "note": "0.5 per nm²; Si bonded to the surface's O at 1.70 Å; its class is unchecked against measurements", "r²SCAN+rVV10": -2.91, "rev-vdW-DF2": -2.35, "RPBE-D3": -2.62, "HSE06-D3": -2.9, "ωB97M-V": -2.99}, {"member": "fluorinated wurtzite ZnO(10-10), with 11.9 F per nm²", "note": "0.5 per nm²; O bonded to the surface's Zn at 2.00 Å, with 1 Zn–F bond of the slab opened; counted from a metastable form of the clean slab; its class is unchecked against measurements", "r²SCAN+rVV10": -1.98, "rev-vdW-DF2": -1.41, "RPBE-D3": -1.33, "HSE06-D3": -1.66, "ωB97M-V": -1.91}, {"member": "hydroxylated wurtzite ZnO(10-10), with 3.0 terminal OH, 3.0 bridging OH and 3.0 H₂O per nm²", "note": "0.7 per nm²; hydrogen-bonded; its class is unchecked against measurements", "r²SCAN+rVV10": -1.02, "rev-vdW-DF2": -0.81, "RPBE-D3": -0.95, "HSE06-D3": -0.96, "ωB97M-V": -1.0}], "agreement": {"margin": 0.05, "all methods": {"on_each_member's_sign": {"agree": 3, "disagree": 0}, "on_each_pair's_order": {"agree": 3, "disagree": 0}}, "rev-vdW-DF2 against r²SCAN+rVV10": {"on_each_member's_sign": {"agree": 3, "disagree": 0}, "on_each_pair's_order": {"agree": 3, "disagree": 0}, "mean_difference": 0.447, "mean_absolute_difference_as_percent_of_the_mean_size": 22.7, "mean_absolute_difference_in_changes_between_members_as_percent_of_their_mean_size": 19.0}, "RPBE-D3 against r²SCAN+rVV10": {"on_each_member's_sign": {"agree": 3, "disagree": 0}, "on_each_pair's_order": {"agree": 3, "disagree": 0}, "mean_difference": 0.337, "mean_absolute_difference_as_percent_of_the_mean_size": 17.1, "mean_absolute_difference_in_changes_between_members_as_percent_of_their_mean_size": 30.7}, "HSE06-D3 against r²SCAN+rVV10": {"on_each_member's_sign": {"agree": 3, "disagree": 0}, "on_each_pair's_order": {"agree": 3, "disagree": 0}, "mean_difference": 0.13, "mean_absolute_difference_as_percent_of_the_mean_size": 6.6, "mean_absolute_difference_in_changes_between_members_as_percent_of_their_mean_size": 16.4}, "ωB97M-V against r²SCAN+rVV10": {"on_each_member's_sign": {"agree": 3, "disagree": 0}, "on_each_pair's_order": {"agree": 3, "disagree": 0}, "mean_difference": 0.00333, "mean_absolute_difference_as_percent_of_the_mean_size": 2.9, "mean_absolute_difference_in_changes_between_members_as_percent_of_their_mean_size": 7.9}}}]}